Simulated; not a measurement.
{"title": "Nb dissolved in Ti₂AlC", "series": ["Guests in Ti₂AlC, between the sites", "Guests in Ti₂AlC, on the Al site", "Guests in Ti₂AlC, on the Ti site", "Nb in conducting carbides, between the sites", "Nb in conducting carbides, on a metal's site"], "method": "Plane-wave PAW DFT in our DFT code, in a neutral periodic cell of the ideal crystal, of fixed size, at 0 K, with no zero-point energy or spin–orbit coupling. The learned potential PET-OMat-S 1.0 proposed starting structures, and gives none of the values. r²SCAN relaxed them with quicker settings: a 2×2×2 k-mesh, a smearing of 0.2 eV, coarser grids, larger cores for a host's late metals, and plane waves that fade out around 390 eV. r²SCAN's energies are single points at those structures, on a 6×6×5 mesh (interpolated from a coarser one) with that cutoff at 390 eV and a search for lower electronic and magnetic states, and are extrapolated from a smearing of 0.1 eV to none. PBEsol, RPBE and optB86b-vdW gave single points on the coarse mesh, with spin only where r²SCAN has moments and with those structures stretched to each one's own lattice, and take r²SCAN's correction for the mesh.", "definitions": "A solution energy is that of putting one guest atom in the crystal, and is positive where that costs energy. The guest comes from body-centred cubic Nb. A removed host atom joins its own pure element (hexagonal close-packed Ti; face-centred cubic Al; diamond), so energies for different sites aren't for one equilibrium. A relaxation volume is by how much the defect would swell the crystal at a fixed shape (which the bulk modulus also assumes), from the cell's pressure. The strain energy is roughly what that swelling would take off the solution energy, and hasn't been taken off.", "known_errors": "These solution energies haven't been checked against measurements. In tests, a final mesh 1.6 times as dense moved 9 solution energies by 0.03 eV on average (0.9% of their size, and 0.06 eV at most). Cells of twice the size moved 15 solution energies by 0.05 eV on average (1.4% of their size, and 0.19 eV at most). VASP in our DFT code's place moved 9 solution energies by 0.01 eV on average (0.3% of their size, and 0.03 eV at most).", "host": {"name": "Ti₂AlC", "structure": "layered MAX phase", "space_group": "P6_3/mmc (194)", "r²SCAN lattice constants, Å": [3.055, 3.055, 13.717], "r²SCAN bulk modulus, GPa": 147, "supercell": "128 sites, at least 12.22 Å from their images", "formation energy, eV per atom": {"r²SCAN": -0.83, "PBEsol": -0.77, "RPBE": -0.74, "optB86b-vdW": -0.77}, "r²SCAN mean Bader charges, e": {"Ti": 1.45, "Al": -0.82, "C": -2.07}}, "sites": {"on the Ti site": {"solution energy, eV": {"against pure Ti": {"r²SCAN": 0.29, "PBEsol": 0.24, "RPBE": 0.2, "optB86b-vdW": 0.26}}, "agreement": "r²SCAN, PBEsol, RPBE and optB86b-vdW put it from 0.20 to 0.29 eV, a spread of 31% of r²SCAN's value.", "in r²SCAN": {"guest's nearest atoms' distances, Å": {"C": [2.15, 2.15, 2.15]}, "guest's Bader charge, e": 1.08, "guest's Bader volume, Å³": 14.9, "guest's moment, μB": 0.0, "relaxation volume, Å³": 1.6, "those distances in the perfect crystal, Å": {"C": [2.1, 2.1, 2.1]}, "guest's distance from the site, Å": 0.04, "largest move of a host atom, Å": 0.03, "strain energy of the fixed cell, eV": 0.0, "atoms around the guest (x y z from it, Å)": "C 0.00 1.78 1.20; C -1.54 -0.89 1.20; C 1.54 -0.89 1.20; Al -1.55 0.89 -2.25; Al 1.55 0.89 -2.25; Al 0.00 -1.79 -2.25; Ti -1.53 0.89 2.34; Ti 1.53 0.89 2.34; Ti 0.00 -1.77 2.34; Ti -3.06 0.00 0.04; Ti -1.53 -2.65 0.04; Ti -1.53 2.66 0.04; Ti 1.53 -2.65 0.04; Ti 3.07 0.00 0.04; Ti 1.53 2.66 0.04"}}, "on the Al site": {"solution energy, eV": {"against pure Al": {"r²SCAN": 1.76, "PBEsol": 1.77, "RPBE": 1.74, "optB86b-vdW": 1.74}}, "agreement": "r²SCAN, PBEsol, RPBE and optB86b-vdW put it from 1.74 to 1.77 eV, a spread of 2% of r²SCAN's value.", "in r²SCAN": {"guest's nearest atoms' distances, Å": {"Ti": [2.76, 2.76, 2.94, 2.94, 2.95, 2.95], "Al": [2.93, 2.93, 3.05, 3.05, 3.19, 3.2]}, "guest's Bader charge, e": -0.7, "guest's Bader volume, Å³": 24.5, "guest's moment, μB": 0.0, "relaxation volume, Å³": -0.5, "those distances in the perfect crystal, Å": {"Ti": [2.89, 2.89, 2.89, 2.89, 2.89, 2.89], "Al": [3.05, 3.05, 3.05, 3.05, 3.05, 3.05]}, "guest's distance from the site, Å": 0.2, "largest move of a host atom, Å": 0.07, "strain energy of the fixed cell, eV": 0.0, "atoms around the guest (x y z from it, Å)": "Ti 0.00 1.56 -2.28; Ti 0.00 1.56 2.28; Al 1.51 2.51 0.00; Al -1.52 2.51 0.00; Ti 1.51 -1.09 2.28; Ti 1.51 -1.09 -2.28; Ti -1.52 -1.09 2.28; Ti -1.52 -1.09 -2.28; Al 3.04 -0.23 0.00; Al -3.05 -0.23 0.00; Al 1.52 -2.81 0.00; Al -1.53 -2.81 0.00"}}, "added, as an interstitial": {"solution energy, eV": {"r²SCAN": 2.19, "PBEsol": 2.13, "RPBE": 2.14, "optB86b-vdW": 2.1}, "agreement": "r²SCAN, PBEsol, RPBE and optB86b-vdW put it from 2.10 to 2.19 eV, a spread of 4% of r²SCAN's value.", "in r²SCAN": {"form": "The guest is on a site of Ti, 0.11 Å from its centre. Empty or shared site: Al (4.1 Å from the guest). An atom of Ti (3.0 Å from the guest) stands on a site of Al. An atom of Al (3.0 Å from the guest) lies off the sites, 2.4 Å from an atom of Al. An atom of Al (4.8 Å from the guest) lies off the sites, 2.4 Å from an atom of Al.", "guest's nearest atoms' distances, Å": {"C": [2.16, 2.18, 2.19]}, "guest's moment, μB": 0.0, "relaxation volume, Å³": 13.4, "atoms around the guest (x y z from it, Å)": "C -1.50 0.90 1.26; C 0.04 -1.76 1.28; C 1.57 0.88 1.25; Al 1.60 -0.93 -2.19; Al 0.45 1.88 -2.19; Ti -1.48 -0.87 2.42; Ti 0.04 1.77 2.39; Ti 1.57 -0.88 2.39; Al -1.84 0.88 -2.18; Ti -3.02 -0.03 0.11; Ti -1.45 -1.53 -2.18; Ti -1.47 2.67 0.06; Ti 1.54 -2.65 0.07; Ti -1.50 -2.68 0.16; Ti 3.09 0.00 0.09; Ti 1.61 2.67 0.12", "strain energy of the fixed cell, eV": 0.05}}}, "run_times": ["r²SCAN relaxation of the perfect supercell, in our DFT code (128 atoms): 74 s on 16 vCPUs (AMD EPYC).", "r²SCAN single points at the full cutoff, on the fine mesh with a search for lower electronic states, and on the coarse mesh, in our DFT code (128 atoms): 352 s on 32 vCPUs (AMD EPYC).", "single points in PBEsol, RPBE, optB86b-vdW, in our DFT code (128 atoms): 175 s on 8 vCPUs (AMD EPYC).", "relaxations of a reference crystal or molecule in each functional, in our DFT code, 10 runs (1 to 8 atoms): 4 to 49 s each on 8 vCPUs (AMD EPYC, Intel Xeon).", "a search for single sites' forms with the learned potential PET-OMat-S 1.0, which only proposes structures, 2 runs (128 atoms): 60 to 61 s each on 4 vCPUs (AMD EPYC).", "r²SCAN relaxations of one site, in our DFT code, 2 runs (128 atoms): 283 to 993 s each on 8 vCPUs (AMD EPYC 9755, Intel Xeon 6975P-C).", "r²SCAN single points at the full cutoff, on the fine mesh with a search for lower electronic states, and on the coarse mesh, in our DFT code, 11 runs (128 to 129 atoms): 30 to 89 s each on one H100.", "single points in PBEsol, RPBE, optB86b-vdW, in our DFT code, 3 runs (128 to 129 atoms): 13 to 113 s each on one H100.", "a search for forms and paths with the learned potential PET-OMat-S 1.0, which only proposes structures, 2 runs (129 atoms): 1,599 to 1,603 s each on 8 vCPUs (Intel Xeon).", "a stretch of the search for the lowest path, which is many r²SCAN relaxations and elastic bands, in our DFT code, 2 runs (129 atoms): 793 to 2,714 s each on one H100."]}